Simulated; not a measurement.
{"formula": "Zr6IrIn2", "space_group": "P-62m", "property": "orbital make-up of the electronic states", "method": {"name": "r²SCAN, with Löwdin's projections of the states", "program": "our DFT code", "known_error": "In our tests on 61 crystals, our DFT code and VASP agreed within 0.05 eV on a centre and 1 point on a share nine times in ten, but another choice of orbitals often changes a share by 10 to 60% of itself, and typically moves a centre by 0.1 eV, or by 0.3 for an early metal's d and 0.7 for a metal's p."}, "notes": ["Our DFT code projects the states on free atoms' orbitals, made orthogonal by Löwdin's method, and our own script averages over energy, so counts and shares are approximate.", "The values leave out spin–orbit coupling."], "caution": "The crystal's structure or ground state is in some doubt; see the notes after the results.", "values": {"filled_shells": null, "shares_at_the_fermi_level_percent": null}, "structure": {"cell": {"a": 8.176, "c": 3.446}, "sites": [["Zr", "3f", 0.3927, 0, 0], ["Zr", "3g", 0.7486, 0, 0.5], ["Ir", "1a", 0, 0, 0], ["In", "2d", "1/3", "2/3", 0.5]], "relaxed_in": "r²SCAN", "starting_structure": "a guess, made by putting other elements into a known structure and scaling its cell"}, "ground_state": {"method": "r²SCAN", "program": "our DFT code", "energy_above_hull_meV_per_atom": 15, "magnetic_order": "ferromagnetic", "kind_of_order_is_decided_in_this_method": false}, "notes_on_the_results": {"notes": ["A run for this analysis departs from the ground state's: a moment differs by 0.23 μB. So one of the two isn't converged, or they are in different states. For that reason its figures, which follow, don't count as the crystal's values. Filled states per atom, of the shells that this analysis covers, with their centre, and in brackets their mean energies around the 10% and the 90% mark: Zr 4d, 3.0 electrons at −1.55 eV (−4.19 to −0.26); Ir 5d, 7.9 electrons at −3.47 eV (−4.12 to −1.97); In 5s, 1.2 electrons at −5.83 eV (−7.18 to −2.80); In 5p, 2.5 electrons at −2.04 eV (−4.52 to −0.54). Energies are from the Fermi level, and states are counted down to −12 eV, or −17 for Zr 4d, In 5s and In 5p. A shell may have gaps between its marks, and a little weight in a distant band can pull either one far out.", "A run for this analysis departs from the ground state's: a moment differs by 0.23 μB. So one of the two isn't converged, or they are in different states. For that reason its figures, which follow, don't count as the crystal's values. States at the Fermi level, per eV and per atom of each element: Zr 4d 1.219, Ir 5d 0.311, In 5s 0.025 and In 5p 0.319. So the states there are 78% Zr 4d, 3% Ir 5d, 1% In 5s, 7% In 5p and 12% in other orbitals. All the states, of both spins, per eV and atom: 1.045 at the Fermi level. Below it they average 1.011 over 0.3 eV and 1.094 over 1.5 eV, and above it 0.929 and 0.764. Within 1.5 eV of the Fermi level, and averaged over about 0.1 eV, that density is highest (1.43) at −0.35 eV, and stays above half of that from −1.63 to +0.38 eV, which reaches beyond those 1.5 eV. It is lowest (0.67) at +1.05 eV.", "The remaining notes are on the crystal's structure and ground state.", "The magnetic order is undecided, since the lowest states are too close to rank with confidence. DFT often gives a metal weak moments that the real one lacks, so this one's may not be real."]}, "run_times": {"this_property": ["Our DFT code, r²SCAN single point with density of states, 2 runs (9 atoms, 1,900-point k-mesh for the density of states, spin-polarised): 57 s (250 k-points) and 1.7 min (1,024 k-points) on 16 vCPUs (AMD EPYC)."]}}